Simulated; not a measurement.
{"material": "Imma MgB₇(011) on R3m GeTe(11-20)", "family": "junctions of semiconductors and insulators", "design": {"substrate": "GeTe", "film": "MgB7", "fit": 1}, "method": "One abrupt interface between two stoichiometric slabs in vacuum, at 0 K, with the film strained to the substrate. Indices are on the axes of each space group's standard setting. Each crystal was relaxed beforehand in r²SCAN+rVV10 in VASP. The learned potential PET-MAD ranked its faces and endings, and with D3 chose the arrangement, and but for magnetic metals and some other magnets set the film's thinning and inner displacements and each slab's far face, which DFT holds as they are. r²SCAN+rVV10 in our DFT code (PAW, 480 eV, dipole correction) relaxed up to 6 Å on each side of the interface, and the same atoms of each slab alone, for up to three pairs of endings. The values are those of the pair with the highest work of separation less the cost of its two cuts, which is the potential's less what the bare slabs gain in DFT. Band edges are those of the unstrained bulk crystals in HSE06, plus any spin–orbit shift, lined up by the atoms' potentials in each slab's middle, and followed to the interface along any field there. The spin–orbit shifts of GeTe are HSE06's own, on that build. They're how far the whole zone's edges move, against the mean potential, when the coupling is turned on.", "check_against_measurements": {"summary": "The valence offsets were compared with published measurements on 103 pairs, whatever face was measured, and the conduction offsets on 40, many of them derived from measured gaps. They were 0.91 and 0.93 eV off (root mean square). Half of the valence offsets were within 0.38 eV, but 19 missed by over 1 eV, and the worst by 3.9 eV. Sorted afterwards, those with a face that is said to be made neutral by a partly filled plane, or with a warning of a field, did no better than predicting no change, and those with a gap of over 6 eV were about 1.2 eV off. The work and the dipole are unchecked. About a fifth of the library was added after this comparison: most of its magnets, ordered alloys and semimetals, every crystal of over 24 atoms, and those with Pr, Nd or a noble gas.", "properties": {"valence offset": {"bar": "missed, with a mean error in a change of 0.92 eV, against a bar of 0.35 and 1.76 for predicting no change", "least_change_taken_as_resolved": "0.95 eV"}, "conduction offset": {"bar": "missed, with a mean error in a change of 0.70 eV, against a bar of 0.35 and 1.42 for predicting no change", "least_change_taken_as_resolved": "0.95 eV"}}}, "known_limit": "Our DFT code often warns that a k-mesh, which is shifted off Γ, lacks the crystal's symmetry. For 107 bulk crystals with that warning, the HSE06 gaps were within 0.1 eV of VASP's. Its effect on the slabs is untested.", "warnings": ["Only those faces of MgB₇ that have small cells were tried, so it may have one of lower energy.", "Nothing tests how far the two crystals would react in time, or whether this interface could be grown. Other faces, endings or oxygen contents can give very different values."], "caution": "Some of these results are doubtful; see the notes after them.", "substrate": {"formula": "GeTe", "space_group": "R3m", "lattice_lengths_A": [4.177, 4.177, 10.751], "face": "(11-20)", "cells_in_the_ending": 1, "outer_planes_before_relaxing": "GeTe, GeTe at 2.1 Å", "on_the_relaxed_bare_face": "each element's outermost atom lies at a depth of 0.0 Å for Te and 0.2 Å for Ge", "hse06_gap_eV": 0.6, "r2scan_rvv10_gap_without_spin_orbit_coupling_eV": 0.55, "spin_orbit_coupling_included": true, "bare_ionisation_energy_eV": 4.67, "bare_electron_affinity_eV": 4.07}, "film": {"formula": "MgB7", "space_group": "Imma", "lattice_lengths_A": [5.954, 10.416, 8.092], "face": "(011)", "cells_in_the_ending": 1, "outer_planes_before_relaxing": "MgB₅, B₄ at 1.1 Å, B at 1.3 Å, B at 2.0 Å", "on_the_relaxed_bare_face": "each element's outermost atom lies at a depth of 0.0 Å for B and 0.1 Å for Mg", "note": "The lattice lengths are the unstrained crystal's, and the bare levels the strained film's.", "hse06_gap_eV": 2.15, "r2scan_rvv10_gap_without_spin_orbit_coupling_eV": 1.67, "spin_orbit_coupling_included": false, "bare_ionisation_energy_eV": 5.91, "bare_electron_affinity_eV": 3.76}, "fit": "2 cells of MgB₇(011) on 3 of GeTe(11-20), with [100] along [2-201], in 77.8 Å² and 258 atoms; the film is strained by +2.2% and −3.1% in the plane and +0.4% along its normal", "values": {"valence_offset_eV": -0.98, "conduction_offset_eV": 0.57, "work_of_separation_J_per_m2": 1.37, "shortest_distance_across_A": 2.13, "interface_dipole_eV": 0.26, "alignment": "straddling (type I), with the lower conduction edge in GeTe and the higher valence edge in GeTe"}, "standard_errors": {}, "definitions": {"valence_offset_eV": "The film's valence edge less the substrate's.", "conduction_offset_eV": "The film's conduction edge less the substrate's.", "work_of_separation_J_per_m2": "The energy to part the interface into two relaxed slabs, with the film still strained.", "shortest_distance_across_A": "The shortest distance between an atom of the substrate and one of the film.", "interface_dipole_eV": "How far joining raises the film's levels against the substrate's, from where a common vacuum level puts them."}, "search": ["the learned potential PET-MAD, with D3's dispersion, relaxed 32 placings, and has a work of separation of 1.55 J/m² for this one", "GeTe ends, before relaxing and in one cell of its face, in GeTe, GeTe at 2.1 Å", "MgB₇ ends, before relaxing and in one cell of its face, in MgB₅, B₄ at 1.1 Å, B at 1.3 Å, B at 2.0 Å"], "other_endings": [], "bonding": "shortest distance across 2.13 Å (B–Ge, the film's atom first); contacts within 1.17 times their covalent radii and 0.7 Å of both atoms' shortest: B–Ge 6.4 per nm² at 2.13–2.33 Å, B–Te 5.1 per nm² at 2.25–2.38 Å, Mg–Ge 1.3 per nm² at 2.75 Å, Mg–Te 1.3 per nm² at 2.96 Å", "structure": {"cell_A": [[0.281, 6.002, 0.0], [-12.958, 0.0, 0.0], [0.0, 0.0, 56.0]], "symbols": "Ge Te Ge Te Ge Te Ge Te Ge Te Ge Te Ge Te Ge Te Ge Te Ge Te Ge Te Ge Te Ge Te Ge Te Ge Te Ge Te Ge Te Ge Te Ge Te Ge Te Ge Te Ge Te Ge Te Ge Te Ge Te Ge Te Ge Te Ge Te Ge Te Ge Te Ge Te Ge Te Ge Te B B Mg B B B B B B B B B B B B Mg Mg B B B B B B B B B B B B Mg B B B B Mg B B B B B B B B B B B B Mg Mg B B B B B B B B B B B B Mg B B B B Mg B B B B B B B B B B B B Mg Mg B B B B B B B B B B B B Mg B B B B Mg B B B B B B B B B B B B Mg Mg B B B B B B B B B B B B Mg B B B B Mg B B B B B B B B B B B B Mg Mg B B B B B B B B B B B B Mg B B B B Mg B B B B B B B B B B B B Mg Mg B B B B B B B B B B B B Mg B B", "substrate_atoms": 66, "positions_from_the_learned_potential_A": [[-4.62, 0.07, 7.76], [-4.53, 2.76, 7.49], [-6.56, 2.94, 9.37], [-6.56, 5.78, 9.56], [-4.41, 0.08, 11.83], [-4.5, 2.79, 11.76], [-6.36, 2.99, 13.82], [-6.51, 5.79, 13.82], [-4.06, 5.99, 15.91], [-4.49, 2.79, 15.91], [-6.36, 2.99, 18.0], [-6.51, 5.79, 18.0], [-4.06, 5.99, 20.08], [-4.49, 2.79, 20.08], [-6.36, 2.99, 22.17], [-6.51, 5.79, 22.17], [-4.11, 5.91, 24.28], [-4.5, 2.74, 24.35], [-6.33, 2.72, 26.49], [-6.46, 5.98, 26.58], [-3.05, 0.5, 29.22], [-4.27, 2.78, 28.38], [-0.3, 0.07, 7.76], [-0.21, 2.76, 7.49], [-2.24, 2.94, 9.37], [-2.24, 5.78, 9.56], [-0.09, 0.08, 11.83], [-0.18, 2.79, 11.76], [-2.04, 2.99, 13.82], [-2.19, 5.79, 13.82], [0.26, 5.99, 15.91], [-0.17, 2.79, 15.91], [-2.04, 2.99, 18.0], [-2.19, 5.79, 18.0], [0.26, 5.99, 20.08], [-0.17, 2.79, 20.08], [-2.04, 2.99, 22.17], [-2.19, 5.79, 22.17], [-0.1, 0.02, 24.38], [-0.05, 2.82, 24.26], [-2.25, 3.1, 26.46], [-2.22, 5.81, 26.21], [-0.44, 0.32, 28.79], [-0.32, 3.6, 28.73], [-8.94, 0.07, 7.76], [-8.85, 2.76, 7.49], [-10.88, 2.94, 9.37], [-10.87, 5.78, 9.56], [-8.73, 0.08, 11.83], [-8.82, 2.79, 11.76], [-10.68, 2.99, 13.82], [-10.83, 5.79, 13.82], [-8.38, 5.99, 15.91], [-8.81, 2.79, 15.91], [-10.68, 2.99, 18.0], [-10.83, 5.79, 18.0], [-8.38, 5.99, 20.08], [-8.81, 2.79, 20.08], [-10.68, 2.99, 22.17], [-10.83, 5.79, 22.17], [-8.78, 0.03, 24.59], [-8.85, 2.86, 24.31], [-10.92, 3.17, 26.18], [-10.87, 5.92, 26.38], [-8.56, 0.27, 28.77], [-8.88, 3.64, 28.93], [-7.22, 3.95, 48.45], [-7.11, 5.65, 48.51], [-9.42, 5.27, 48.41], [-5.69, 0.16, 48.46], [-5.38, 3.39, 48.44], [-11.01, 1.76, 48.2], [-5.45, 1.77, 47.94], [-5.99, 4.77, 47.56], [-8.1, 0.89, 47.5], [-8.03, 2.72, 47.51], [-9.58, 1.83, 47.26], [-6.81, 1.77, 46.68], [-9.21, 0.35, 46.22], [-9.1, 3.25, 46.23], [-9.74, 4.8, 46.1], [-11.43, 3.31, 46.16], [-11.61, 0.25, 46.12], [-6.43, 4.79, 45.79], [-7.39, 3.26, 45.85], [-7.5, 0.32, 45.84], [-9.86, 1.81, 45.41], [-7.05, 1.78, 44.85], [-8.55, 2.7, 44.58], [-8.61, 0.86, 44.57], [-10.43, 4.81, 44.49], [-11.42, 1.81, 44.53], [-5.74, 1.83, 43.75], [-11.1, 3.34, 43.63], [-11.25, 0.3, 43.63], [-6.86, 4.8, 43.57], [-9.25, 5.72, 43.49], [-9.33, 3.84, 43.48], [-5.64, 0.9, 42.2], [-5.56, 2.78, 42.21], [-8.03, 1.85, 42.1], [-10.41, 0.28, 42.06], [-10.26, 3.32, 42.05], [-9.15, 4.8, 41.94], [-10.13, 1.79, 41.19], [-10.81, 4.82, 41.18], [-6.33, 3.91, 41.09], [-6.27, 5.76, 41.09], [-7.82, 4.84, 40.85], [-5.04, 4.81, 40.24], [-7.5, 3.34, 39.86], [-7.65, 0.28, 39.83], [-8.43, 1.81, 39.81], [-10.03, 0.31, 39.63], [-9.89, 3.31, 39.63], [-11.34, 4.82, 39.46], [-5.94, 0.28, 39.42], [-5.79, 3.34, 39.44], [-8.11, 4.81, 39.03], [-5.34, 4.79, 38.42], [-6.82, 5.72, 38.18], [-6.89, 3.86, 38.18], [-8.96, 1.81, 38.09], [-9.64, 4.83, 38.08], [-10.62, 1.83, 37.33], [-9.64, 0.34, 37.21], [-9.51, 3.3, 37.22], [-5.39, 1.8, 37.16], [-7.79, 2.72, 37.07], [-7.86, 0.84, 37.06], [-10.52, 0.9, 35.78], [-10.44, 2.78, 35.8], [-6.29, 4.85, 35.69], [-8.67, 3.29, 35.64], [-8.8, 0.32, 35.64], [-7.69, 1.8, 35.52], [-8.39, 4.81, 34.78], [-9.35, 1.82, 34.78], [-11.22, 3.92, 34.69], [-11.15, 5.77, 34.7], [-6.36, 1.83, 34.45], [-9.92, 4.82, 33.85], [-6.02, 0.34, 33.44], [-5.92, 3.28, 33.44], [-6.7, 4.81, 33.42], [-8.31, 3.32, 33.21], [-8.43, 0.34, 33.23], [-9.9, 1.83, 33.07], [-10.83, 0.29, 33.04], [-10.66, 3.36, 33.04], [-6.65, 1.82, 32.65], [-10.24, 4.81, 32.01], [-5.37, 2.71, 31.81], [-5.44, 0.89, 31.78], [-7.31, 4.84, 31.68], [-8.14, 1.82, 31.65], [-8.87, 4.87, 31.01], [-7.77, 3.34, 30.88], [-8.01, 0.28, 30.82], [-10.39, 1.64, 30.83], [-6.06, 5.66, 30.81], [-6.12, 3.94, 30.85], [-0.88, 0.95, 48.45], [-0.77, 2.65, 48.51], [-3.08, 2.27, 48.41], [-12.03, 3.16, 48.46], [-12.0, 0.39, 48.44], [-4.39, 4.76, 48.2], [-11.78, 4.77, 47.94], [-12.61, 1.77, 47.56], [-1.48, 3.9, 47.5], [-1.41, 5.72, 47.51], [-2.96, 4.83, 47.26], [-0.19, 4.77, 46.68], [-2.59, 3.35, 46.22], [-2.76, 0.25, 46.23], [-3.4, 1.8, 46.1], [-5.09, 0.31, 46.16], [-4.99, 3.25, 46.12], [-0.09, 1.79, 45.79], [-1.05, 0.26, 45.85], [-0.88, 3.32, 45.84], [-3.24, 4.81, 45.41], [-0.43, 4.78, 44.85], [-1.93, 5.7, 44.58], [-1.99, 3.86, 44.57], [-4.09, 1.81, 44.49], [-4.8, 4.82, 44.53], [-12.08, 4.83, 43.75], [-4.76, 0.34, 43.63], [-4.63, 3.3, 43.63], [-0.52, 1.8, 43.57], [-2.92, 2.72, 43.49], [-2.99, 0.84, 43.48], [-11.98, 3.91, 42.2], [-11.9, 5.78, 42.21], [-1.41, 4.85, 42.1], [-3.79, 3.29, 42.06], [-3.92, 0.32, 42.05], [-2.81, 1.8, 41.94], [-3.51, 4.79, 41.19], [-4.47, 1.81, 41.18], [0.01, 0.91, 41.09], [0.07, 2.76, 41.09], [-1.48, 1.84, 40.85], [-11.66, 1.81, 40.24], [-1.16, 0.34, 39.86], [-1.03, 3.28, 39.83], [-1.81, 4.81, 39.81], [-3.41, 3.31, 39.63], [-3.55, 0.31, 39.63], [-5.01, 1.82, 39.46], [-12.28, 3.28, 39.42], [-12.41, 0.34, 39.44], [-1.78, 1.81, 39.03], [-11.96, 1.79, 38.42], [-0.48, 2.72, 38.18], [-0.55, 0.86, 38.18], [-2.34, 4.81, 38.09], [-3.3, 1.83, 38.08], [-4.0, 4.83, 37.33], [-3.02, 3.34, 37.21], [-3.17, 0.3, 37.22], [-11.73, 4.8, 37.16], [-1.17, 5.72, 37.07], [-1.24, 3.84, 37.06], [-3.9, 3.91, 35.78], [-3.82, 5.78, 35.8], [0.05, 1.85, 35.69], [-2.33, 0.28, 35.64], [-2.18, 3.32, 35.64], [-1.07, 4.8, 35.52], [-2.04, 1.81, 34.77], [-2.73, 4.82, 34.77], [-4.87, 0.9, 34.69], [-4.81, 2.76, 34.7], [-12.7, 4.85, 34.44], [-3.58, 1.82, 33.85], [-12.37, 3.36, 33.45], [-12.54, 0.29, 33.43], [-0.34, 1.83, 33.42], [-1.97, 0.34, 33.19], [-1.81, 3.34, 33.21], [-3.28, 4.83, 33.03], [-4.2, 3.28, 33.04], [-4.32, 0.36, 33.03], [-0.03, 4.84, 32.61], [-3.87, 1.81, 32.01], [-11.7, 5.74, 31.79], [-11.77, 3.89, 31.79], [-0.86, 1.85, 31.65], [-1.57, 4.85, 31.6], [-2.48, 1.89, 31.01], [-1.49, 0.43, 30.84], [-1.47, 3.3, 30.77], [-3.87, 4.5, 30.75], [-12.59, 2.71, 30.76], [-12.68, 0.9, 30.7]], "relaxed_positions_A": [[-4.62, 0.07, 7.76], [-4.53, 2.76, 7.49], [-6.56, 2.94, 9.37], [-6.56, 5.78, 9.56], [-4.41, 0.08, 11.83], [-4.5, 2.79, 11.76], [-6.36, 2.99, 13.82], [-6.51, 5.79, 13.82], [-4.06, 5.99, 15.91], [-4.49, 2.79, 15.91], [-6.36, 2.99, 18.0], [-6.51, 5.79, 18.0], [-4.06, 5.99, 20.08], [-4.49, 2.79, 20.08], [-6.36, 2.99, 22.17], [-6.51, 5.79, 22.17], [-4.12, 5.93, 24.22], [-4.52, 2.76, 24.32], [-6.32, 2.7, 26.47], [-6.38, 5.92, 26.45], [-3.11, 0.47, 29.26], [-4.34, 2.8, 28.38], [-0.3, 0.07, 7.76], [-0.21, 2.76, 7.49], [-2.24, 2.94, 9.37], [-2.24, 5.78, 9.56], [-0.09, 0.08, 11.83], [-0.18, 2.79, 11.76], [-2.04, 2.99, 13.82], [-2.19, 5.79, 13.82], [0.26, 5.99, 15.91], [-0.17, 2.79, 15.91], [-2.04, 2.99, 18.0], [-2.19, 5.79, 18.0], [0.26, 5.99, 20.08], [-0.17, 2.79, 20.08], [-2.04, 2.99, 22.17], [-2.19, 5.79, 22.17], [-0.07, 0.03, 24.36], [-0.11, 2.85, 24.3], [-2.29, 3.17, 26.43], [-2.25, 5.86, 26.18], [-0.45, 0.31, 28.75], [-0.34, 3.53, 28.67], [-8.94, 0.07, 7.76], [-8.85, 2.76, 7.49], [-10.88, 2.94, 9.37], [-10.87, 5.78, 9.56], [-8.73, 0.08, 11.83], [-8.82, 2.79, 11.76], [-10.68, 2.99, 13.82], [-10.83, 5.79, 13.82], [-8.38, 5.99, 15.91], [-8.81, 2.79, 15.91], [-10.68, 2.99, 18.0], [-10.83, 5.79, 18.0], [-8.38, 5.99, 20.08], [-8.81, 2.79, 20.08], [-10.68, 2.99, 22.17], [-10.83, 5.79, 22.17], [-8.72, 0.02, 24.5], [-8.82, 2.85, 24.29], [-10.91, 3.14, 26.11], [-10.82, 5.88, 26.35], [-8.4, 0.3, 28.67], [-8.9, 3.71, 28.91], [-7.23, 3.94, 48.47], [-7.13, 5.64, 48.53], [-9.44, 5.26, 48.43], [-5.71, 0.15, 48.48], [-5.39, 3.38, 48.46], [-11.02, 1.74, 48.22], [-5.46, 1.76, 47.96], [-6.01, 4.75, 47.58], [-8.11, 0.88, 47.52], [-8.04, 2.71, 47.53], [-9.6, 1.81, 47.28], [-6.83, 1.75, 46.7], [-9.23, 0.34, 46.24], [-9.11, 3.24, 46.25], [-9.76, 4.79, 46.12], [-11.44, 3.3, 46.18], [-11.62, 0.24, 46.14], [-6.45, 4.78, 45.81], [-7.4, 3.25, 45.87], [-7.52, 0.3, 45.86], [-9.87, 1.8, 45.43], [-7.07, 1.76, 44.87], [-8.56, 2.69, 44.6], [-8.63, 0.85, 44.59], [-10.45, 4.8, 44.51], [-11.43, 1.8, 44.55], [-5.76, 1.81, 43.77], [-11.12, 3.33, 43.65], [-11.27, 0.29, 43.65], [-6.87, 4.79, 43.59], [-9.27, 5.71, 43.51], [-9.34, 3.83, 43.5], [-5.66, 0.89, 42.22], [-5.58, 2.76, 42.23], [-8.05, 1.84, 42.12], [-10.43, 0.27, 42.08], [-10.28, 3.31, 42.08], [-9.17, 4.78, 41.96], [-10.15, 1.78, 41.21], [-10.83, 4.8, 41.2], [-6.35, 3.89, 41.11], [-6.28, 5.75, 41.11], [-7.83, 4.83, 40.87], [-5.06, 4.8, 40.26], [-7.52, 3.33, 39.88], [-7.66, 0.27, 39.86], [-8.45, 1.79, 39.83], [-10.04, 0.3, 39.66], [-9.91, 3.3, 39.65], [-11.36, 4.81, 39.48], [-5.95, 0.27, 39.44], [-5.8, 3.33, 39.46], [-8.13, 4.8, 39.05], [-5.35, 4.78, 38.44], [-6.84, 5.71, 38.2], [-6.9, 3.85, 38.2], [-8.98, 1.8, 38.11], [-9.66, 4.82, 38.1], [-10.64, 1.81, 37.35], [-9.66, 0.33, 37.24], [-9.53, 3.29, 37.24], [-5.41, 1.79, 37.18], [-7.81, 2.71, 37.09], [-7.88, 0.83, 37.08], [-10.53, 0.89, 35.8], [-10.46, 2.76, 35.82], [-6.31, 4.84, 35.71], [-8.69, 3.27, 35.66], [-8.81, 0.31, 35.66], [-7.71, 1.78, 35.54], [-8.45, 4.79, 34.81], [-9.37, 1.8, 34.8], [-11.24, 3.9, 34.7], [-11.18, 5.76, 34.71], [-6.38, 1.82, 34.46], [-9.94, 4.82, 33.86], [-6.04, 0.34, 33.44], [-5.94, 3.27, 33.45], [-6.68, 4.82, 33.35], [-8.33, 3.32, 33.2], [-8.44, 0.33, 33.22], [-9.94, 1.82, 33.11], [-10.86, 0.28, 33.05], [-10.68, 3.35, 33.05], [-6.66, 1.82, 32.65], [-10.24, 4.81, 32.02], [-5.37, 2.7, 31.82], [-5.44, 0.89, 31.78], [-7.29, 4.83, 31.63], [-8.11, 1.83, 31.61], [-8.88, 4.88, 30.97], [-7.81, 3.36, 30.85], [-8.0, 0.29, 30.76], [-10.35, 1.48, 30.87], [-6.01, 5.69, 30.79], [-6.06, 3.93, 30.81], [-0.89, 0.94, 48.47], [-0.79, 2.64, 48.53], [-3.1, 2.26, 48.43], [-12.05, 3.15, 48.48], [-12.01, 0.38, 48.46], [-4.41, 4.75, 48.22], [-11.8, 4.76, 47.96], [-12.63, 1.75, 47.58], [-1.49, 3.88, 47.52], [-1.42, 5.71, 47.53], [-2.98, 4.81, 47.28], [-0.21, 4.76, 46.7], [-2.61, 3.34, 46.24], [-2.78, 0.24, 46.25], [-3.42, 1.79, 46.12], [-5.1, 0.3, 46.18], [-5.0, 3.24, 46.14], [-0.11, 1.78, 45.81], [-1.07, 0.25, 45.87], [-0.9, 3.31, 45.86], [-3.25, 4.8, 45.43], [-0.45, 4.76, 44.87], [-1.94, 5.69, 44.6], [-2.01, 3.85, 44.59], [-4.11, 1.8, 44.51], [-4.81, 4.8, 44.55], [-12.1, 4.81, 43.77], [-4.78, 0.33, 43.65], [-4.65, 3.29, 43.65], [-0.53, 1.79, 43.59], [-2.93, 2.71, 43.51], [-3.0, 0.83, 43.5], [-11.99, 3.89, 42.22], [-11.92, 5.77, 42.23], [-1.43, 4.84, 42.12], [-3.81, 3.27, 42.08], [-3.94, 0.31, 42.08], [-2.83, 1.78, 41.96], [-3.53, 4.78, 41.21], [-4.49, 1.8, 41.2], [-0.01, 0.89, 41.11], [0.06, 2.75, 41.11], [-1.49, 1.82, 40.87], [-11.68, 1.8, 40.26], [-1.18, 0.33, 39.88], [-1.04, 3.27, 39.86], [-1.83, 4.8, 39.83], [-3.42, 3.3, 39.66], [-3.57, 0.3, 39.65], [-5.02, 1.8, 39.48], [-12.29, 3.27, 39.44], [-12.42, 0.33, 39.46], [-1.79, 1.8, 39.05], [-11.97, 1.78, 38.44], [-0.5, 2.71, 38.2], [-0.57, 0.85, 38.2], [-2.36, 4.8, 38.11], [-3.32, 1.82, 38.1], [-4.02, 4.81, 37.35], [-3.04, 3.33, 37.24], [-3.19, 0.29, 37.24], [-11.75, 4.79, 37.18], [-1.19, 5.71, 37.09], [-1.26, 3.83, 37.08], [-3.91, 3.89, 35.8], [-3.84, 5.77, 35.82], [0.03, 1.84, 35.71], [-2.35, 0.27, 35.66], [-2.19, 3.31, 35.66], [-1.09, 4.78, 35.54], [-2.07, 1.8, 34.79], [-2.74, 4.8, 34.79], [-4.89, 0.89, 34.7], [-4.83, 2.75, 34.72], [-12.72, 4.83, 34.46], [-3.59, 1.81, 33.87], [-12.39, 3.35, 33.45], [-12.57, 0.29, 33.45], [-0.36, 1.83, 33.42], [-1.99, 0.33, 33.18], [-1.83, 3.33, 33.2], [-3.32, 4.82, 33.09], [-4.22, 3.27, 33.06], [-4.33, 0.35, 33.03], [-0.04, 4.83, 32.63], [-3.88, 1.8, 32.03], [-11.72, 5.72, 31.8], [-11.76, 3.89, 31.79], [-0.83, 1.85, 31.63], [-1.52, 4.85, 31.56], [-2.47, 1.87, 31.0], [-1.48, 0.43, 30.82], [-1.41, 3.29, 30.78], [-3.78, 4.41, 30.8], [-12.54, 2.69, 30.75], [-12.65, 0.88, 30.68]], "largest_force_eV_per_A": 0.059}, "notes_on_the_results": {"warnings": ["Alone, the slab of MgB₇ has states deep in its gap, as a face that isn't fully reconstructed does. Its bare levels, the dipole and the work may therefore be far from a real surface's, and so may the line-up where the crystals hardly bond.", "The joined cell has next to no gap in r²SCAN, so the offsets depend on how the states there are filled.", "The joined cell has rearranged, moving an atom of Ge in GeTe by 1.6 Å, and another search could end elsewhere.", "The crystals have begun to react or mix, and the values include that. These atoms have lost at least half of their shortest bonds to their own crystal, and are bonded to the other: 1 Ge of GeTe (from Te to B).", "The comparison with measurements had no search of the whole zone, and took every spin–orbit shift from r²SCAN, so it doesn't test how the edges of GeTe are found here."]}, "run_times": ["structure search with the learned potential PET-MAD and D3 (258 atoms): 683 s on 16 vCPUs (AMD EPYC).", "r²SCAN+rVV10 potentials and edges of a bulk crystal in our DFT code, 2 runs (2 to 32 atoms): 11 s each on 16 vCPUs (AMD EPYC, Intel Xeon).", "HSE06 band edges of a bulk crystal in our DFT code, 2 runs (2 to 32 atoms): 11 to 22 s each on 16 vCPUs (AMD EPYC, Intel Xeon).", "r²SCAN+rVV10 relaxation of a slab in our DFT code, 3 runs (66 to 258 atoms): 122 to 1,274 s each on 16 vCPUs (Intel Xeon).", "r²SCAN+rVV10 single point of a slab in our DFT code, 3 runs (66 to 258 atoms): 77 to 489 s each on 16 vCPUs (Intel Xeon).", "HSE06 band edges of GeTe, at listed points and over the zone, in our DFT code (2 atoms): 11 s on 16 vCPUs (AMD EPYC).", "HSE06 band edges of GeTe over the zone, without and with spin–orbit coupling, each started from r²SCAN, in our DFT code (2 atoms): 110 s on 16 vCPUs (Intel Xeon).", "HSE06 band edges of MgB₇, at listed points and over the zone, in our DFT code (32 atoms): 12 s on 16 vCPUs (Intel Xeon)."]}